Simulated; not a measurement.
{"series": "Wet etching by F⁻, with no further water molecules: Si–SiH₃, with OH or SiH₃ on the centre", "what_changes": "the number of SiH₃ groups on the centre", "about": "These values are gathered from the members' own records, and the series may have further members that aren't given here. A pair of members is compared in the methods that have both. The methods disagree on it if two put it in opposite orders, each by more than any stated margin, and it's otherwise too close to tell if one is within that margin. Signs are counted likewise. A percentage is null where the mean size is within the margin. Agreement between methods doesn't show that they're right.", "quantities": [{"quantity": "the free-energy barrier at 25 °C, in kJ/mol, as the largest rise from the separate reactants, their complex or an intermediate", "methods_and_checks": ["Each cluster is a free molecule, whose name gives the bond that breaks after a dash, or as atoms 1 and 2 of its SMILES, and one step's rate isn't a film's etch rate. The functionals' values are def2-TZVPD single points by PySCF 2.15.1, in SMD water unless another continuum is named, on B3LYP-D4's structures, which a learned potential proposed, and with B3LYP-D4's vibrations. Any CCSD(T) is Psi4 1.11's DLPNO, with MP2's correction to the basis limit and ωB97M-V's solvation. The separate reactants are the cluster alone, and the etchant with its waters, each at 1 mol/L but for water, which is pure. Every method's barrier is along the path whose top is the lowest found by ωB97M-V, though it may start from a minimum beside that path, and every method's highest free energy is on that same path, which needn't be the lowest by the other methods. These calculations missed their check against measurements. ωB97M-V's barriers are 13 kJ/mol (17%) off on average for molecules in water, and order 49 of 53 clearly different pairs rightly, but its differences are about as far off as the measured ones are large. Against films' etch rates it's 27 kJ/mol (30%) off for Si, Ge and their compounds, and 44 (54%) too low for metals' oxides. It orders only 24 of 35 clear pairs of films rightly, and wrongly makes nitride faster than silica in dilute HF, and Ge slower than Si in H₂O₂.", "The continuum alone hydrates a small ion too weakly, so with few waters the separate reactants lie too high, by tens of kJ/mol where there are none, and the levels above them are too low. The barrier can still be much higher, with so little water to carry a proton or hydrate the group that leaves."], "members": [{"member": "Si(OH)₃–SiH₃", "note": "Associative.", "ωB97M-V": 17.5, "PBE0-D3(BJ)": 27.4, "r²SCAN-D4": 24.4, "LC-ωPBE-D3(BJ)": 23.3, "CCSD(T)": 20.8, "ωB97M-V in C-PCM": 18.1}, {"member": "Si(SiH₃)(OH)₂–SiH₃", "note": "Associative.", "ωB97M-V": 14.4, "PBE0-D3(BJ)": 25.5, "r²SCAN-D4": 21.7, "LC-ωPBE-D3(BJ)": 21.8, "CCSD(T)": 19.5, "ωB97M-V in C-PCM": 14.4}, {"member": "Si(SiH₃)₂(OH)–SiH₃", "note": "Associative.", "ωB97M-V": 27.8, "PBE0-D3(BJ)": 33.3, "r²SCAN-D4": 30.9, "LC-ωPBE-D3(BJ)": 42.5, "CCSD(T)": 27.4, "ωB97M-V in C-PCM": 26.9}], "agreement": {"margin": 4.0, "all methods": {"on_each_member's_sign": {"agree": 3, "disagree": 0}, "on_each_pair's_order": {"agree": 2, "disagree": 0, "too_close_to_tell": 1}}, "PBE0-D3(BJ) against ωB97M-V": {"on_each_member's_sign": {"agree": 3, "disagree": 0}, "on_each_pair's_order": {"agree": 2, "disagree": 0, "too_close_to_tell": 1}, "mean_difference": 8.83, "mean_absolute_difference_as_percent_of_the_mean_size": 44.4, "mean_absolute_difference_in_changes_between_members_as_percent_of_their_mean_size": 41.8}, "r²SCAN-D4 against ωB97M-V": {"on_each_member's_sign": {"agree": 3, "disagree": 0}, "on_each_pair's_order": {"agree": 2, "disagree": 0, "too_close_to_tell": 1}, "mean_difference": 5.77, "mean_absolute_difference_as_percent_of_the_mean_size": 29.0, "mean_absolute_difference_in_changes_between_members_as_percent_of_their_mean_size": 31.3}, "LC-ωPBE-D3(BJ) against ωB97M-V": {"on_each_member's_sign": {"agree": 3, "disagree": 0}, "on_each_pair's_order": {"agree": 2, "disagree": 0, "too_close_to_tell": 1}, "mean_difference": 9.3, "mean_absolute_difference_as_percent_of_the_mean_size": 46.7, "mean_absolute_difference_in_changes_between_members_as_percent_of_their_mean_size": 66.4}, "CCSD(T) against ωB97M-V": {"on_each_member's_sign": {"agree": 3, "disagree": 0}, "on_each_pair's_order": {"agree": 2, "disagree": 0, "too_close_to_tell": 1}, "mean_difference": 2.67, "mean_absolute_difference_as_percent_of_the_mean_size": 14.7, "mean_absolute_difference_in_changes_between_members_as_percent_of_their_mean_size": 41.0}, "ωB97M-V in C-PCM against ωB97M-V": {"on_each_member's_sign": {"agree": 3, "disagree": 0}, "on_each_pair's_order": {"agree": 2, "disagree": 0, "too_close_to_tell": 1}, "mean_difference": -0.1, "mean_absolute_difference_as_percent_of_the_mean_size": 2.5, "mean_absolute_difference_in_changes_between_members_as_percent_of_their_mean_size": 11.2}}}, {"quantity": "the path's highest free energy above the separate reactants at 25 °C, in kJ/mol", "methods_and_checks": ["Each cluster is a free molecule, whose name gives the bond that breaks after a dash, or as atoms 1 and 2 of its SMILES, and one step's rate isn't a film's etch rate. The functionals' values are def2-TZVPD single points by PySCF 2.15.1, in SMD water unless another continuum is named, on B3LYP-D4's structures, which a learned potential proposed, and with B3LYP-D4's vibrations. Any CCSD(T) is Psi4 1.11's DLPNO, with MP2's correction to the basis limit and ωB97M-V's solvation. The separate reactants are the cluster alone, and the etchant with its waters, each at 1 mol/L but for water, which is pure. Every method's barrier is along the path whose top is the lowest found by ωB97M-V, though it may start from a minimum beside that path, and every method's highest free energy is on that same path, which needn't be the lowest by the other methods. These calculations missed their check against measurements. ωB97M-V's barriers are 13 kJ/mol (17%) off on average for molecules in water, and order 49 of 53 clearly different pairs rightly, but its differences are about as far off as the measured ones are large. Against films' etch rates it's 27 kJ/mol (30%) off for Si, Ge and their compounds, and 44 (54%) too low for metals' oxides. It orders only 24 of 35 clear pairs of films rightly, and wrongly makes nitride faster than silica in dilute HF, and Ge slower than Si in H₂O₂.", "The continuum alone hydrates a small ion too weakly, so with few waters the separate reactants lie too high, by tens of kJ/mol where there are none, and the levels above them are too low. The barrier can still be much higher, with so little water to carry a proton or hydrate the group that leaves."], "members": [{"member": "Si(OH)₃–SiH₃", "ωB97M-V": -23.4, "PBE0-D3(BJ)": -19.7, "r²SCAN-D4": -30.1, "LC-ωPBE-D3(BJ)": -15.6, "CCSD(T)": -21.6, "ωB97M-V in C-PCM": -22.1}, {"member": "Si(SiH₃)(OH)₂–SiH₃", "ωB97M-V": -24.4, "PBE0-D3(BJ)": -19.3, "r²SCAN-D4": -30.5, "LC-ωPBE-D3(BJ)": -14.8, "CCSD(T)": -20.8, "ωB97M-V in C-PCM": -24.3}, {"member": "Si(SiH₃)₂(OH)–SiH₃", "ωB97M-V": -16.3, "PBE0-D3(BJ)": -9.5, "r²SCAN-D4": -20.9, "LC-ωPBE-D3(BJ)": 8.1, "CCSD(T)": -11.1, "ωB97M-V in C-PCM": -16.4}], "agreement": {"margin": 4.0, "all methods": {"on_each_member's_sign": {"agree": 2, "disagree": 1}, "on_each_pair's_order": {"agree": 2, "disagree": 0, "too_close_to_tell": 1}}, "PBE0-D3(BJ) against ωB97M-V": {"on_each_member's_sign": {"agree": 3, "disagree": 0}, "on_each_pair's_order": {"agree": 2, "disagree": 0, "too_close_to_tell": 1}, "mean_difference": 5.2, "mean_absolute_difference_as_percent_of_the_mean_size": 24.3, "mean_absolute_difference_in_changes_between_members_as_percent_of_their_mean_size": 38.3}, "r²SCAN-D4 against ωB97M-V": {"on_each_member's_sign": {"agree": 3, "disagree": 0}, "on_each_pair's_order": {"agree": 2, "disagree": 0, "too_close_to_tell": 1}, "mean_difference": -5.8, "mean_absolute_difference_as_percent_of_the_mean_size": 27.1, "mean_absolute_difference_in_changes_between_members_as_percent_of_their_mean_size": 25.9}, "LC-ωPBE-D3(BJ) against ωB97M-V": {"on_each_member's_sign": {"agree": 2, "disagree": 1}, "on_each_pair's_order": {"agree": 2, "disagree": 0, "too_close_to_tell": 1}, "mean_difference": 13.9, "mean_absolute_difference_as_percent_of_the_mean_size": 65.2, "mean_absolute_difference_in_changes_between_members_as_percent_of_their_mean_size": 204.9}, "CCSD(T) against ωB97M-V": {"on_each_member's_sign": {"agree": 3, "disagree": 0}, "on_each_pair's_order": {"agree": 2, "disagree": 0, "too_close_to_tell": 1}, "mean_difference": 3.53, "mean_absolute_difference_as_percent_of_the_mean_size": 16.5, "mean_absolute_difference_in_changes_between_members_as_percent_of_their_mean_size": 42.0}, "ωB97M-V in C-PCM against ωB97M-V": {"on_each_member's_sign": {"agree": 3, "disagree": 0}, "on_each_pair's_order": {"agree": 2, "disagree": 0, "too_close_to_tell": 1}, "mean_difference": 0.433, "mean_absolute_difference_as_percent_of_the_mean_size": 2.3, "mean_absolute_difference_in_changes_between_members_as_percent_of_their_mean_size": 17.3}}}]}